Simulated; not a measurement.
{"reaction": "PtF6 + CH3C(O)OH → Pt(CH3C(O)O)F5 + HF", "what": "Protolysis in the gas: the CH3C(O)O of CH3C(O)OH takes the place of F on Pt, and that leaves with its H.", "abbreviations": {"CH3C(O)O": "acetate"}, "about": "One reaction of two uncharged molecules in the gas. The first is a precursor for atomic layer or chemical vapour deposition, a fragment of one or the product of its earlier exchanges, and the other a co-reactant, etchant, by-product or radical that it may meet. Such reactions run where doses overlap, and are only analogues of those on a surface. The reaction was listed by rule, so the same pair may react faster in another way, and its molecules may never have been made. Each is taken as a monomer, though some, such as BH3 and many of Al's, dimerise. Formulas show which atoms are joined, and no multiple bonds.", "method": {"program": "PySCF 2.15.1, in Gaussian basis sets with density fitting. Elements beyond Kr have scalar-relativistic core potentials, and lighter ones no relativity.", "search": "The learned potential OrbMol-v2 searched each molecule's shapes, conformers and spins. It sought the path from random guesses with the bonds half made, and by drawing the free molecules together, and followed each saddle down on both sides. Isomers of one complex are taken to interconvert freely.", "structures": "The lowest few forms of each molecule and the lowest path's saddles were relaxed in ωB97X-D3(BJ), in def2-TZVP with def2-SVP on C and H. So were that path's intermediates, and the reactants' complex and the deepest one where the potential binds them by over 34 kJ/mol, in one whole spin. That functional also gave the harmonic vibrations (by finite differences), the dipoles, the Mayer bond orders and the Hirshfeld charges, whose free atoms are spherical, spin-restricted Hartree–Fock ones.", "energies": "Single points on those structures in def2-TZVPD, with no counterpoise correction. ωB97M-V is the main method, and each molecule has the spin that is lowest in it. Open shells are unrestricted, and so is a singlet saddle, pair's complex or molecule with a partly filled d shell, where ωB97X-D3(BJ) finds that lower. Those states were tested for stability only in that functional, from which the others start. The d⁰ molecules of Cr, Ru and Os were tested too, unless a doubt says otherwise, but are taken as open shells only where all four functionals prefer that by 8 kJ/mol or more, since exact exchange favours it. Other singlet molecules are restricted and untested. r²SCAN has no exact exchange, and usually puts barriers too low. Spin–orbit coupling is left out, but for the levels of free O, OH and halogen atoms, which are from separate first-order PBE0 runs in our DFT code.", "thermal_terms": "Ideal gases at 1 bar, of rigid rotors with unscaled harmonic vibrations, each in one conformer. The entropy of modes under about 100 cm⁻¹ is damped by Grimme's formula. All the methods share these terms.", "rates": "Transition-state theory from the free reactants over each saddle, with Eckart's tunnelling. That is in series with their meeting, as hard spheres 5 Å across, and with the products' parting, by detailed balance with such a meeting (or for a single product, with its falling apart at kT/h). They're forward rates, in the limit of high pressure, with any complex in a steady state. An error of 10 kJ/mol changes one eightfold at 300 °C. The shared entropies' error can be tenfold too, and isn't in the spread."}, "known_errors": ["Against measurements on small molecules, ωB97M-V missed three of our five marks. Its reaction enthalpies are off by 7 kJ/mol on average (8%) in 27 cases with no transition metal, which passed, and by 20 (24%) in 14 with one, which missed. Its 16 rates of abstraction are off threefold on average, which passed. Its 12 other rates are off twentyfold, and their changes between like cases by 106%, which missed. The worst are its only two of transition metals: Ti(NMe2)4 with NH3 is ten million times too slow, for no known reason, and Fe(CO)4 with H2, which changes spin, 20,000 times too fast. Its 20 activation energies are off by 7 kJ/mol (42%), which missed. In that order CCSD(T), which lacks that Ti case, is off by 6%, 16%, elevenfold, eightfold and 21%. Four more cases have no calculated rate. Nearly all the rates are of silanes and germanes, and none is of Mo, W, Ru, Rh or Ir, nor of an exchange between centres, a silylation, an addition to an oxo or a transfer of O.", "In 47 random cases with a rate, most of them small, a separate search from other random starts gave one over ten times higher in 1 (2%), by 300,000 times, and over ten times lower in 2.", "DFT refines only the potential's lowest saddle for a stage, unless that fails. "], "molecules": {"PtF6": {"spin": "triplet", "other_spins_over_it_kJ_mol": {"singlet, as one determinant that mixes spins (⟨S²⟩ is 1.00 in ωB97M-V), so the pure spin's gap can be twice this": {"ωB97M-V": 18.5, "PW6B95-D3(BJ)": 15.6, "PBE0-D3(BJ)": 16.4, "r²SCAN-D4": 15.9}}, "reacting_bonds": ["Pt–F 1.82 Å, order 0.93"], "charges_e": ["Pt +1.05"], "dipole_D": 0.0, "symmetry_number": 24}, "CH3C(O)OH": {"spin": "singlet", "reacting_bonds": ["H–O 0.97 Å, order 0.95"], "dipole_D": 1.77, "symmetry_number": 1}, "Pt(CH3C(O)O)F5": {"spin": "triplet", "reacting_bonds": ["Pt–O 2.05 Å, order 0.46"], "charges_e": ["Pt +0.90"], "dipole_D": 8.09, "symmetry_number": 1}, "HF": {"spin": "singlet", "reacting_bonds": ["H–F 0.93 Å, order 0.97"], "dipole_D": 1.9, "symmetry_number": 1}}, "reaction_enthalpy_at_298_K_kJ_mol": {"ωB97M-V": -119.4, "PW6B95-D3(BJ)": -99.4, "PBE0-D3(BJ)": -90.3, "r²SCAN-D4": -47.3, "range": "72.1 kJ/mol, 81% of their mean size", "signs": "agree"}, "of_which_zero_point_kJ_mol": -12.5, "reaction_entropy_at_298_K_J_mol_K": -5.4, "ωB97M-V_reaction_free_energy_at_1_bar_kJ_mol": {"100 °C": -117.1, "200 °C": -116.5, "300 °C": -116.2, "400 °C": -115.9}, "paths": [{"whole_spin": "triplet", "tries": 176, "path": "The lowest found. A lower one may exist.", "stages": [{"imaginary_mode_cm-1": "135i", "enthalpy_over_the_free_reactants_at_298_K_kJ_mol": {"ωB97M-V": -22.0, "PW6B95-D3(BJ)": -2.7, "PBE0-D3(BJ)": 12.6, "r²SCAN-D4": 41.8, "range": "63.8 kJ/mol, 323% of their mean size", "signs": "differ"}, "of_which_zero_point_kJ_mol": -8.9, "entropy_at_298_K_J_mol_K": -123.0, "parting": ["Pt–F 2.44 Å, order 0.21", "H–O 5.32 Å, order 0.00"], "forming": ["Pt–O 2.74 Å, order 0.11", "H–F 0.94 Å, order 0.91"], "charge_on_the_first_reactants_atoms_e": -0.26, "spin_on_them": 1.0, "structure_Å": "Pt 0.00 0.00 0.00; F 1.68 -0.02 0.77; F 0.22 1.84 -0.20; F -0.78 0.28 1.66; F -2.28 -0.80 -0.34; F 0.78 -0.35 -1.65; F -0.16 -1.86 0.27; C 0.01 2.13 -3.32; H -0.04 2.83 -4.17; H 0.56 2.58 -2.49; H 0.51 1.20 -3.62; C -1.37 1.78 -2.82; O -1.68 1.05 -1.90; O -2.33 2.35 -3.52; H -2.03 -1.65 -0.02"}], "lowest_complexes_found": [{"what": "the products' complex", "enthalpy_over_the_free_reactants_at_298_K_kJ_mol": {"ωB97M-V": -159.3, "PW6B95-D3(BJ)": -139.6, "PBE0-D3(BJ)": -132.6, "r²SCAN-D4": -105.7, "range": "53.6 kJ/mol, 40% of their mean size", "signs": "agree"}, "entropy_at_298_K_J_mol_K": -129.5, "parting": ["Pt–F 3.73 Å, order 0.02", "H–O 2.77 Å, order 0.00"], "forming": ["Pt–O 2.03 Å, order 0.50; summed over that group's 2 donor atoms, 0.53", "H–F 0.95 Å, order 0.90"], "charge_on_the_first_reactants_atoms_e": -0.43, "spin_on_them": 1.07}, {"what": "the reactants' complex", "enthalpy_over_the_free_reactants_at_298_K_kJ_mol": {"ωB97M-V": -138.5, "PW6B95-D3(BJ)": -115.4, "PBE0-D3(BJ)": -111.7, "r²SCAN-D4": -79.8, "range": "58.7 kJ/mol, 53% of their mean size", "signs": "agree"}, "entropy_at_298_K_J_mol_K": -136.7, "parting": ["Pt–F 2.02 Å, order 0.43", "H–O 1.16 Å, order 0.56"], "forming": ["Pt–O 3.72 Å, order 0.00", "H–F 1.18 Å, order 0.45"], "charge_on_the_first_reactants_atoms_e": -0.51, "spin_on_them": 1.0}]}], "rates": {"°C": [100, 200, 300, 400], "log10_rate_constant_cm3_per_molecule_and_s": {"ωB97M-V": [-10.0, -10.5, -10.7, -10.9], "PW6B95-D3(BJ)": [-12.6, -12.5, -12.5, -12.4], "PBE0-D3(BJ)": [-14.7, -14.2, -13.9, -13.6], "r²SCAN-D4": [-18.8, -17.5, -16.5, -15.9], "range": [8.8, 7.0, 5.8, 5.0]}, "ωB97M-V_log10_chance_per_collision": [-0.5, -1.0, -1.3, -1.6], "ωB97M-V_limited_at_300_°C_by": "a saddle", "ωB97M-V_tunnelling_factor_at_the_highest_saddle": [1.0, 1.0, 1.0, 1.0]}, "doubts": ["An open 5d shell has strong spin–orbit coupling, which is left out, and can move these energies by tens of kJ/mol.", "Some of these results are doubtful; see the notes after them."], "notes_on_the_results": {"doubts": ["Its highest saddle lies below the free reactants in electronic energy, where transition-state theory overstates the rate. No barrier was sought on the way into the complex before it."]}, "run_times": ["search over shapes, conformers and spins, with the learned potential OrbMol-v2, 4 runs (2 to 13 atoms): 12 to 136 s each on 4 vCPUs (AMD EPYC, Intel Xeon).", "ωB97X-D3(BJ) relaxations and vibrations, and single points in four functionals, in PySCF, 2 runs (7 to 13 atoms): 4,288 to 4,444 s each on 16 vCPUs (AMD EPYC).", "ωB97X-D3(BJ) relaxations and vibrations, and single points in four functionals, in PySCF, 2 runs (2 to 8 atoms): 10 to 142 s each on 4 vCPUs (AMD EPYC).", "search for a reaction's path, with the learned potential OrbMol-v2, 2 runs (15 atoms): 524 to 822 s each on 16 vCPUs (AMD EPYC).", "ωB97X-D3(BJ) saddle search and vibrations, and single points in four functionals, in PySCF (15 atoms): 5,605 s on 16 vCPUs (AMD EPYC).", "ωB97X-D3(BJ) relaxation of a complex, its vibrations, and single points in four functionals, in PySCF, 2 runs (15 atoms): 2,432 to 5,242 s each on 16 vCPUs (AMD EPYC)."]}